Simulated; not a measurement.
{"series": "Ordered monolayers: R–SH → RS* + ½ H₂; bare Au(111); 3.43 molecules per nm²", "what_changes": "the tail", "about": "These values are gathered from the members' own records, and the series may have further members that aren't given here. A pair of members is compared in the methods that have both. The methods disagree on it if two put it in opposite orders, each by more than any stated margin, and it's otherwise too close to tell if one is within that margin. Signs are counted likewise. A percentage is null where the mean size is within the margin. Agreement between methods doesn't show that they're right.", "quantities": [{"quantity": "the energy of the equation, per molecule, in eV", "methods_and_checks": ["Plane-wave PAW DFT in VASP 6.6.1, at 0 K with no vibrations. rev-vdW-DF2 relaxed the structures, and r²SCAN+rVV10, optB88-vdW and BEEF-vdW are single points on those. These calculations missed our marks against measured monolayers, as their changes of work function are off by 69 to 87%, mostly too negative, and their energies are unchecked. A second, harder search of 55 random layers found a packing over 0.1 eV lower for 3 of them, by up to 0.3 eV (16%). It moved their changes of work function, which depend strongly on the packing, by about 0.14 eV (12%) on average, and by up to 1.6 eV."], "members": [{"member": "R = 1H,1H,2H,2H-perfluorohexyl", "rev-vdW-DF2": -1.02, "r²SCAN+rVV10": -1.2, "optB88-vdW": -1.25, "BEEF-vdW": -0.62}, {"member": "R = pentafluorophenyl", "rev-vdW-DF2": -0.8, "r²SCAN+rVV10": -1.01, "optB88-vdW": -0.97, "BEEF-vdW": -0.37}, {"member": "R = benzyl", "rev-vdW-DF2": -0.96, "r²SCAN+rVV10": -1.06, "optB88-vdW": -1.05, "BEEF-vdW": -0.4}, {"member": "R = 1H,1H,2H,2H-perfluorodecyl", "rev-vdW-DF2": -1.22, "r²SCAN+rVV10": -1.48, "optB88-vdW": -1.68, "BEEF-vdW": -0.99}, {"member": "R = biphenyl-4-yl", "rev-vdW-DF2": -1.29, "r²SCAN+rVV10": -1.45, "optB88-vdW": -1.49, "BEEF-vdW": -0.56}], "agreement": {"margin": 0.1, "all methods": {"on_each_member's_sign": {"agree": 5, "disagree": 0}, "on_each_pair's_order": {"agree": 6, "disagree": 0, "too_close_to_tell": 4}}, "r²SCAN+rVV10 against rev-vdW-DF2": {"on_each_member's_sign": {"agree": 5, "disagree": 0}, "on_each_pair's_order": {"agree": 7, "disagree": 0, "too_close_to_tell": 3}, "mean_difference": -0.182, "mean_absolute_difference_as_percent_of_the_mean_size": 17.2, "mean_absolute_difference_in_changes_between_members_as_percent_of_their_mean_size": 29.8}, "optB88-vdW against rev-vdW-DF2": {"on_each_member's_sign": {"agree": 5, "disagree": 0}, "on_each_pair's_order": {"agree": 7, "disagree": 0, "too_close_to_tell": 3}, "mean_difference": -0.23, "mean_absolute_difference_as_percent_of_the_mean_size": 21.7, "mean_absolute_difference_in_changes_between_members_as_percent_of_their_mean_size": 64.5}, "BEEF-vdW against rev-vdW-DF2": {"on_each_member's_sign": {"agree": 5, "disagree": 0}, "on_each_pair's_order": {"agree": 6, "disagree": 0, "too_close_to_tell": 4}, "mean_difference": 0.47, "mean_absolute_difference_as_percent_of_the_mean_size": 44.4, "mean_absolute_difference_in_changes_between_members_as_percent_of_their_mean_size": 93.5}}}, {"quantity": "the change of work function, in eV", "methods_and_checks": ["Plane-wave PAW DFT in VASP 6.6.1, at 0 K with no vibrations. rev-vdW-DF2 relaxed the structures, and r²SCAN+rVV10, optB88-vdW and BEEF-vdW are single points on those. These calculations missed our marks against measured monolayers, as their changes of work function are off by 69 to 87%, mostly too negative, and their energies are unchecked. A second, harder search of 55 random layers found a packing over 0.1 eV lower for 3 of them, by up to 0.3 eV (16%). It moved their changes of work function, which depend strongly on the packing, by about 0.14 eV (12%) on average, and by up to 1.6 eV."], "members": [{"member": "R = 1H,1H,2H,2H-perfluorohexyl", "rev-vdW-DF2": 0.2, "r²SCAN+rVV10": 0.3, "optB88-vdW": 0.25, "BEEF-vdW": 0.42}, {"member": "R = pentafluorophenyl", "rev-vdW-DF2": 0.14, "r²SCAN+rVV10": 0.21, "optB88-vdW": 0.17, "BEEF-vdW": 0.38}, {"member": "R = benzyl", "rev-vdW-DF2": -1.28, "r²SCAN+rVV10": -1.19, "optB88-vdW": -1.25, "BEEF-vdW": -1.08}, {"member": "R = 1H,1H,2H,2H-perfluorodecyl", "rev-vdW-DF2": -0.13, "r²SCAN+rVV10": -0.03, "optB88-vdW": -0.09, "BEEF-vdW": 0.09}, {"member": "R = biphenyl-4-yl", "rev-vdW-DF2": -1.2, "r²SCAN+rVV10": -1.12, "optB88-vdW": -1.17, "BEEF-vdW": -0.99}], "agreement": {"margin": 0.3, "all methods": {"on_each_member's_sign": {"agree": 2, "disagree": 0, "too_close_to_tell": 3}, "on_each_pair's_order": {"agree": 7, "disagree": 0, "too_close_to_tell": 3}}, "r²SCAN+rVV10 against rev-vdW-DF2": {"on_each_member's_sign": {"agree": 2, "disagree": 0, "too_close_to_tell": 3}, "on_each_pair's_order": {"agree": 7, "disagree": 0, "too_close_to_tell": 3}, "mean_difference": 0.088, "mean_absolute_difference_as_percent_of_the_mean_size": 14.9, "mean_absolute_difference_in_changes_between_members_as_percent_of_their_mean_size": 1.9}, "optB88-vdW against rev-vdW-DF2": {"on_each_member's_sign": {"agree": 2, "disagree": 0, "too_close_to_tell": 3}, "on_each_pair's_order": {"agree": 7, "disagree": 0, "too_close_to_tell": 3}, "mean_difference": 0.036, "mean_absolute_difference_as_percent_of_the_mean_size": 6.1, "mean_absolute_difference_in_changes_between_members_as_percent_of_their_mean_size": 1.2}, "BEEF-vdW against rev-vdW-DF2": {"on_each_member's_sign": {"agree": 2, "disagree": 0, "too_close_to_tell": 3}, "on_each_pair's_order": {"agree": 7, "disagree": 0, "too_close_to_tell": 3}, "mean_difference": 0.218, "mean_absolute_difference_as_percent_of_the_mean_size": 36.9, "mean_absolute_difference_in_changes_between_members_as_percent_of_their_mean_size": 2.1}}}]}